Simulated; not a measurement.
{"material": "P6₃/mmc TaS₂(0001) on P6₃/mmc MoTe₂(0001)", "family": "metals on semiconductors and insulators", "design": {"substrate": "MoTe2", "film": "TaS2", "fit": 1}, "method": "One abrupt interface between two stoichiometric slabs in vacuum, at 0 K, with the film strained to the substrate. Indices are on the axes of each space group's standard setting. Each crystal was relaxed beforehand in r²SCAN+rVV10 in VASP. The learned potential PET-MAD ranked its faces and endings, and with D3 chose the arrangement, and but for magnetic metals and some other magnets set the film's thinning and inner displacements and each slab's far face, which DFT holds as they are. r²SCAN+rVV10 in our DFT code (PAW, 480 eV, dipole correction) relaxed up to 6 Å on each side of the interface, and the same atoms of each slab alone, for up to three pairs of endings. The values are those of the pair with the highest work of separation less the cost of its two cuts, which is the potential's less what the bare slabs gain in DFT. Band edges are those of the unstrained bulk crystals in HSE06, plus any spin–orbit shift from r²SCAN in VASP, lined up by the atoms' potentials in each slab's middle, and followed to the interface along any field there.", "check_against_measurements": {"summary": "The barriers were compared with published measurements on 249 pairs, whatever face was measured and with a pair's two barriers related by its measured gap, and were 0.45 eV off for electrons and 0.53 for holes (root mean square), with the largest misses on wide gaps. Their differences between two substrates under one metal beat predicting none, though for electrons only narrowly without the gaps of over 5 eV, but those between two metals on one substrate didn't: they were 0.44 eV off against 0.38, though 70% of those measured at 0.2 eV or more had the right sign. The works were compared with those of 62 pairs, mostly from liquid drops on ceramics or glass and then raised by 28% (the median by which the solid metals' calculated surface energies exceed their liquids' measured surface tensions), and were 0.76 J/m² too high on average, most of all on nitrides, SiC and diamond, and their differences were worse than predicting none (1.04 against 0.54 J/m²). The dipole is unchecked. Where two metals' barriers were calculated to differ by 0.65 eV or more, the measured difference was typically a third of that, so a ranking of metals is the calculation's, and may not hold in real contacts. The 25 electron barriers that were calculated at 0.6 eV or less, with 1.5 eV or more for holes, were 0.5 eV too low on average. About a fifth of the library was added after this comparison: most of its magnets, ordered alloys and semimetals, every crystal of over 24 atoms, and those with Pr, Nd or a noble gas. Eleven electron barriers with those metals, seven of them Cr's, were then 0.77 eV off, or 0.43 without Cr on BN, which was 2.2 eV too low. Three more were stopped unfinished.", "properties": {"electron barrier": {"bar": "missed, with an error in a change of substrate of 0.63 eV, against a bar of 0.40 and 1.31 for predicting no change", "least_change_taken_as_resolved": "0.65 eV"}, "hole barrier": {"bar": "missed, with an error in a change of substrate of 0.80 eV, against a bar of 0.40 and 1.71 for predicting no change", "least_change_taken_as_resolved": "0.8 eV"}}, "failed": {"a barrier's change between two metals on one substrate": "an error of 0.44 eV, against a bar of 0.40 and 0.38 for predicting no change", "work of separation": "an error in a change of 1.04 J/m², against a bar of 0.45 and 0.54 for predicting no change"}}, "known_limit": "Against measurements of liquid metals on crystals with a gap, this method's works of separation did worse than predicting no change. They are those of ideal, clean faces, and can be many times the measured ones, above all on diamond, SiC and nitrides.", "warnings": ["Nothing tests how far the two crystals would react in time, or whether this interface could be grown. Other faces, endings or oxygen contents can give very different values."], "substrate": {"formula": "MoTe2", "space_group": "P6_3/mmc", "lattice_lengths_A": [3.546, 3.546, 14.239], "face": "(0001)", "cells_in_the_ending": 1, "outer_planes_before_relaxing": "Te, Mo at 1.8 Å", "on_the_relaxed_bare_face": "each element's outermost atom lies at a depth of 0.0 Å for Te and 1.8 Å for Mo", "hse06_gap_eV": 1.21, "r2scan_rvv10_gap_without_spin_orbit_coupling_eV": 0.9, "spin_orbit_coupling_included": true, "bare_ionisation_energy_eV": 5.14, "bare_electron_affinity_eV": 3.93}, "film": {"formula": "TaS2", "space_group": "P6_3/mmc", "lattice_lengths_A": [3.322, 3.322, 12.152], "face": "(0001)", "cells_in_the_ending": 1, "outer_planes_before_relaxing": "S, Ta at 1.6 Å", "on_the_relaxed_bare_face": "each element's outermost atom lies at a depth of 0.0 Å for S and 1.5 Å for Ta", "note": "The lattice lengths are the unstrained crystal's, and the bare levels the strained film's.", "bare_work_function_eV": 6.18}, "fit": "13 cells of TaS₂(0001) on 12 of MoTe₂(0001), with [7-5-20] along [1-100], in 130.7 Å² and 222 atoms; the film is strained by +2.5% and +2.5% in the plane and −1.8% along its normal", "values": {"electron_barrier_eV": 0.94, "hole_barrier_eV": 0.27, "work_of_separation_J_per_m2": 0.35, "shortest_distance_across_A": 3.52, "interface_dipole_eV": 1.31}, "standard_errors": {}, "definitions": {"electron_barrier_eV": "The substrate's conduction edge less the Fermi level.", "hole_barrier_eV": "The Fermi level less the substrate's valence edge.", "work_of_separation_J_per_m2": "The energy to part the interface into two relaxed slabs, with the film still strained.", "shortest_distance_across_A": "The shortest distance between an atom of the substrate and one of the film.", "interface_dipole_eV": "How far joining raises the film's levels against the substrate's, from where a common vacuum level puts them."}, "search": ["the learned potential PET-MAD, with D3's dispersion, relaxed 32 placings, and has a work of separation of 0.49 J/m² for this one", "MoTe₂ ends, before relaxing and in one cell of its face, in Te, Mo at 1.8 Å", "TaS₂ ends, before relaxing and in one cell of its face, in S, Ta at 1.6 Å"], "other_endings": [], "bonding": "shortest distance across 3.52 Å (S–Te, the film's atom first); contacts within 1.17 times their covalent radii and 0.7 Å of both atoms' shortest: none", "structure": {"cell_A": [[0.0, 12.283, 0.0], [-10.637, -6.142, 0.0], [0.0, 0.0, 50.4]], "symbols": "Te Mo Te Te Mo Te Te Mo Te Te Mo Te Te Mo Te Te Mo Te Te Mo Te Te Mo Te Te Mo Te Te Mo Te Te Mo Te Te Mo Te Te Mo Te Te Mo Te Te Mo Te Te Mo Te Te Mo Te Te Mo Te Te Mo Te Te Mo Te Te Mo Te Te Mo Te Te Mo Te Te Mo Te Te Mo Te Te Mo Te Te Mo Te Te Mo Te Te Mo Te Te Mo Te Te Mo Te Te Mo Te Te Mo Te Te Mo Te Te Mo Te Te Mo Te Te Mo Te Te Mo Te Te Mo Te Te Mo Te Te Mo Te Te Mo Te Te Mo Te Te Mo Te Te Mo Te Te Mo Te Te Mo Te Te Mo Te S Ta S S Ta S S Ta S S Ta S S Ta S S Ta S S Ta S S Ta S S Ta S S Ta S S Ta S S Ta S S Ta S S Ta S S Ta S S Ta S S Ta S S Ta S S Ta S S Ta S S Ta S S Ta S S Ta S S Ta S S Ta S S Ta S", "substrate_atoms": 144, "positions_from_the_learned_potential_A": [[-7.1, -2.05, 6.64], [-8.87, -1.02, 8.43], [-7.1, -2.05, 10.22], [-8.86, -1.02, 13.7], [-7.09, -2.05, 15.5], [-8.86, -1.02, 17.29], [-7.09, -2.05, 20.82], [-8.86, -1.02, 22.62], [-7.09, -2.05, 24.41], [-8.86, -1.02, 27.88], [-7.09, -2.05, 29.68], [-8.87, -1.02, 31.47], [-3.55, -2.05, 6.64], [-5.33, -1.02, 8.43], [-3.55, -2.05, 10.22], [-5.32, -1.02, 13.7], [-3.55, -2.05, 15.5], [-5.32, -1.02, 17.29], [-3.55, -2.05, 20.82], [-5.32, -1.02, 22.62], [-3.55, -2.05, 24.41], [-5.31, -1.03, 27.89], [-3.54, 10.24, 29.7], [-5.33, -1.03, 31.48], [-5.32, 1.02, 6.64], [-7.1, 2.05, 8.43], [-5.32, 1.02, 10.22], [-7.09, 2.05, 13.7], [-5.32, 1.02, 15.5], [-7.09, 2.05, 17.29], [-5.32, 1.02, 20.82], [-7.09, 2.05, 22.62], [-5.32, 1.02, 24.41], [-7.09, 2.04, 27.88], [-5.32, 1.02, 29.68], [-7.1, 2.05, 31.45], [-7.1, 4.09, 6.64], [-8.87, 5.12, 8.43], [-7.1, 4.09, 10.22], [-8.86, 5.12, 13.7], [-7.09, 4.09, 15.5], [-8.86, 5.12, 17.29], [-7.09, 4.09, 20.82], [-8.86, 5.12, 22.62], [-7.09, 4.09, 24.41], [-8.86, 5.13, 27.88], [-7.09, 4.1, 29.67], [-8.85, 5.14, 31.46], [-1.78, 1.02, 6.64], [-3.55, 2.05, 8.43], [-1.78, 1.02, 10.22], [-3.55, 2.05, 13.7], [-1.77, 1.02, 15.5], [-3.55, 2.05, 17.29], [-1.77, 1.02, 20.82], [-3.55, 2.05, 22.62], [-1.77, 1.02, 24.41], [-3.54, 2.04, 27.89], [-1.76, 1.02, 29.69], [-3.54, 2.03, 31.47], [-3.55, 4.09, 6.64], [-5.33, 5.12, 8.43], [-3.55, 4.09, 10.22], [-5.32, 5.12, 13.7], [-3.55, 4.09, 15.5], [-5.32, 5.12, 17.29], [-3.55, 4.09, 20.82], [-5.32, 5.12, 22.62], [-3.55, 4.09, 24.41], [-5.3, 5.12, 27.88], [-3.53, 4.08, 29.67], [-5.3, 5.1, 31.45], [-5.32, 7.17, 6.64], [-7.1, -4.09, 8.43], [-5.32, 7.16, 10.22], [-7.09, 8.19, 13.7], [-5.32, 7.17, 15.5], [-7.09, 8.19, 17.29], [-5.32, 7.17, 20.82], [-7.09, 8.19, 22.62], [-5.32, 7.17, 24.41], [-7.08, 8.19, 27.89], [-5.3, 7.17, 29.68], [-7.07, 8.19, 31.47], [-8.87, -5.12, 6.64], [-0.01, 2.05, 8.43], [-8.87, -5.12, 10.22], [0.0, 2.05, 13.7], [-8.86, -5.12, 15.5], [0.0, 2.05, 17.29], [-8.86, -5.12, 20.82], [0.0, 2.05, 22.62], [-8.86, -5.12, 24.41], [-10.63, -4.09, 27.88], [-8.85, -5.1, 29.67], [-10.62, -4.09, 31.48], [-0.0, 4.09, 6.64], [-1.78, 5.12, 8.43], [-0.01, 4.09, 10.22], [-1.77, 5.12, 13.7], [0.0, 4.09, 15.5], [-1.77, 5.12, 17.29], [0.0, 4.09, 20.82], [-1.77, 5.12, 22.62], [0.0, 4.09, 24.41], [-1.76, 5.12, 27.89], [-10.63, -2.05, 29.67], [-1.76, 5.1, 31.48], [-1.78, 7.17, 6.64], [-3.55, 8.19, 8.43], [-1.78, 7.16, 10.22], [-3.55, 8.19, 13.7], [-1.77, 7.17, 15.5], [-3.55, 8.19, 17.29], [-1.77, 7.17, 20.82], [-3.55, 8.19, 22.62], [-1.77, 7.17, 24.41], [-3.53, 8.19, 27.9], [-1.76, 7.16, 29.69], [-3.53, 8.18, 31.49], [-8.87, 1.02, 6.64], [-0.01, 8.19, 8.43], [-8.87, 1.02, 10.22], [-10.64, 2.05, 13.7], [-8.86, 1.02, 15.5], [-10.64, 2.05, 17.29], [-8.86, 1.02, 20.82], [-10.64, 2.05, 22.62], [-8.86, 1.02, 24.41], [-0.0, 8.2, 27.89], [-8.87, 1.02, 29.67], [-10.63, 2.06, 31.48], [-0.0, 10.24, 6.64], [-1.78, -1.02, 8.43], [-0.01, 10.24, 10.22], [-1.77, 11.26, 13.7], [0.0, 10.24, 15.5], [-1.77, 11.26, 17.29], [0.0, 10.24, 20.82], [-1.77, 11.26, 22.62], [0.0, 10.24, 24.41], [-1.77, 11.26, 27.9], [-10.63, 4.1, 29.69], [-1.76, -1.01, 31.49], [-6.3, 7.35, 43.76], [-6.85, -3.05, 42.23], [-6.31, 7.35, 40.71], [-4.93, 8.7, 37.75], [-6.84, -3.12, 36.24], [-4.95, 8.69, 34.7], [-3.03, 8.29, 43.76], [-3.58, 10.18, 42.23], [-3.04, 8.29, 40.71], [-1.66, 9.63, 37.74], [-3.56, 10.11, 36.22], [-1.65, 9.62, 34.69], [-3.85, 4.99, 43.76], [-4.4, 6.87, 42.23], [-3.85, 4.99, 40.71], [-2.47, 6.34, 37.75], [-4.39, 6.81, 36.24], [-2.48, 6.33, 34.71], [-10.4, 3.1, 43.76], [-0.31, 11.12, 42.23], [-10.4, 3.1, 40.71], [-9.03, 4.43, 37.77], [-0.3, 11.05, 36.23], [-9.02, 4.41, 34.74], [-0.58, 5.93, 43.76], [-1.12, 7.82, 42.23], [-0.58, 5.93, 40.71], [-9.84, 1.12, 37.76], [-1.11, 7.74, 36.23], [-9.82, 1.12, 34.72], [-1.39, 2.62, 43.76], [-1.94, 4.51, 42.23], [-1.4, 2.62, 40.71], [-0.02, 3.97, 37.76], [-1.92, 4.45, 36.24], [-0.02, 3.97, 34.71], [-7.12, 4.04, 43.76], [-7.67, 5.93, 42.23], [-7.13, 4.04, 40.71], [-5.75, 5.4, 37.78], [-7.67, 5.85, 36.26], [-5.77, 5.39, 34.75], [-7.94, 0.73, 43.76], [-8.49, 2.62, 42.23], [-7.95, 0.73, 40.71], [-6.56, 2.07, 37.78], [-8.47, 2.54, 36.26], [-6.54, 2.08, 34.75], [-8.76, -2.57, 43.76], [-9.31, -0.69, 42.23], [-8.76, -2.57, 40.71], [-7.38, -1.24, 37.76], [-9.29, -0.77, 36.24], [-7.37, -1.23, 34.71], [-9.58, 6.4, 43.76], [-10.12, -3.99, 42.23], [-9.58, 6.4, 40.71], [-8.21, -4.53, 37.77], [-10.12, -4.06, 36.24], [-8.22, -4.55, 34.72], [-4.67, 1.68, 43.76], [-5.21, 3.57, 42.23], [-4.67, 1.68, 40.71], [-3.28, 3.02, 37.77], [-5.19, 3.5, 36.27], [-3.29, 3.05, 34.73], [-5.49, -1.63, 43.76], [-6.03, 0.26, 42.23], [-5.49, -1.63, 40.71], [-4.1, -0.29, 37.75], [-6.01, 0.18, 36.24], [-4.1, -0.27, 34.7], [-2.21, -0.68, 43.76], [-2.76, 1.2, 42.23], [-2.22, -0.68, 40.71], [-0.84, 0.66, 37.75], [-2.74, 1.14, 36.23], [-0.84, 0.66, 34.7]], "relaxed_positions_A": [[-7.1, -2.05, 6.64], [-8.87, -1.02, 8.43], [-7.1, -2.05, 10.22], [-8.86, -1.02, 13.7], [-7.09, -2.05, 15.5], [-8.86, -1.02, 17.29], [-7.09, -2.05, 20.82], [-8.86, -1.02, 22.62], [-7.09, -2.05, 24.41], [-8.86, -1.02, 27.8], [-7.09, -2.04, 29.59], [-8.87, -1.02, 31.39], [-3.55, -2.05, 6.64], [-5.33, -1.02, 8.43], [-3.55, -2.05, 10.22], [-5.32, -1.02, 13.7], [-3.55, -2.05, 15.5], [-5.32, -1.02, 17.29], [-3.55, -2.05, 20.82], [-5.32, -1.02, 22.62], [-3.55, -2.05, 24.41], [-5.31, -1.03, 27.81], [-3.54, 10.24, 29.61], [-5.33, -1.03, 31.4], [-5.32, 1.02, 6.64], [-7.1, 2.05, 8.43], [-5.32, 1.02, 10.22], [-7.09, 2.05, 13.7], [-5.32, 1.02, 15.5], [-7.09, 2.05, 17.29], [-5.32, 1.02, 20.82], [-7.09, 2.05, 22.62], [-5.32, 1.02, 24.41], [-7.09, 2.05, 27.8], [-5.32, 1.02, 29.59], [-7.11, 2.05, 31.37], [-7.1, 4.09, 6.64], [-8.87, 5.12, 8.43], [-7.1, 4.09, 10.22], [-8.86, 5.12, 13.7], [-7.09, 4.09, 15.5], [-8.86, 5.12, 17.29], [-7.09, 4.09, 20.82], [-8.86, 5.12, 22.62], [-7.09, 4.09, 24.41], [-8.86, 5.13, 27.8], [-7.09, 4.1, 29.58], [-8.85, 5.14, 31.37], [-1.78, 1.02, 6.64], [-3.55, 2.05, 8.43], [-1.78, 1.02, 10.22], [-3.55, 2.05, 13.7], [-1.77, 1.02, 15.5], [-3.55, 2.05, 17.29], [-1.77, 1.02, 20.82], [-3.55, 2.05, 22.62], [-1.77, 1.02, 24.41], [-3.54, 2.04, 27.8], [-1.76, 1.02, 29.59], [-3.54, 2.04, 31.38], [-3.55, 4.09, 6.64], [-5.33, 5.12, 8.43], [-3.55, 4.09, 10.22], [-5.32, 5.12, 13.7], [-3.55, 4.09, 15.5], [-5.32, 5.12, 17.29], [-3.55, 4.09, 20.82], [-5.32, 5.12, 22.62], [-3.55, 4.09, 24.41], [-5.31, 5.12, 27.8], [-3.53, 4.08, 29.58], [-5.3, 5.11, 31.37], [-5.32, 7.17, 6.64], [-7.1, -4.09, 8.43], [-5.32, 7.16, 10.22], [-7.09, 8.19, 13.7], [-5.32, 7.17, 15.5], [-7.09, 8.19, 17.29], [-5.32, 7.17, 20.82], [-7.09, 8.19, 22.62], [-5.32, 7.17, 24.41], [-7.08, 8.2, 27.8], [-5.3, 7.17, 29.59], [-7.08, 8.2, 31.39], [-8.87, -5.12, 6.64], [-0.01, 2.05, 8.43], [-8.87, -5.12, 10.22], [0.0, 2.05, 13.7], [-8.86, -5.12, 15.5], [0.0, 2.05, 17.29], [-8.86, -5.12, 20.82], [0.0, 2.05, 22.62], [-8.86, -5.12, 24.41], [-10.63, -4.09, 27.8], [-8.85, -5.1, 29.58], [-10.62, -4.08, 31.39], [-0.0, 4.09, 6.64], [-1.78, 5.12, 8.43], [-0.01, 4.09, 10.22], [-1.77, 5.12, 13.7], [0.0, 4.09, 15.5], [-1.77, 5.12, 17.29], [0.0, 4.09, 20.82], [-1.77, 5.12, 22.62], [0.0, 4.09, 24.41], [-1.77, 5.12, 27.8], [-10.63, -2.05, 29.58], [-1.76, 5.1, 31.39], [-1.78, 7.17, 6.64], [-3.55, 8.19, 8.43], [-1.78, 7.16, 10.22], [-3.55, 8.19, 13.7], [-1.77, 7.17, 15.5], [-3.55, 8.19, 17.29], [-1.77, 7.17, 20.82], [-3.55, 8.19, 22.62], [-1.77, 7.17, 24.41], [-3.54, 8.2, 27.81], [-1.77, 7.16, 29.59], [-3.53, 8.18, 31.4], [-8.87, 1.02, 6.64], [-0.01, 8.19, 8.43], [-8.87, 1.02, 10.22], [-10.64, 2.05, 13.7], [-8.86, 1.02, 15.5], [-10.64, 2.05, 17.29], [-8.86, 1.02, 20.82], [-10.64, 2.05, 22.62], [-8.86, 1.02, 24.41], [-0.0, 8.2, 27.81], [-8.87, 1.02, 29.58], [-10.64, 2.06, 31.39], [-0.0, 10.24, 6.64], [-1.78, -1.02, 8.43], [-0.01, 10.24, 10.22], [-1.77, 11.26, 13.7], [0.0, 10.24, 15.5], [-1.77, 11.26, 17.29], [0.0, 10.24, 20.82], [-1.77, 11.26, 22.62], [0.0, 10.24, 24.41], [-1.77, 11.26, 27.81], [-10.64, 4.11, 29.6], [-1.77, -1.01, 31.4], [-6.28, 7.3, 43.91], [-6.83, -3.1, 42.38], [-6.29, 7.3, 40.86], [-4.93, 8.7, 37.85], [-6.86, -3.12, 36.33], [-4.95, 8.69, 34.8], [-3.01, 8.24, 43.91], [-3.55, 10.13, 42.38], [-3.01, 8.24, 40.86], [-1.66, 9.63, 37.85], [-3.57, 10.11, 36.32], [-1.65, 9.62, 34.8], [-3.83, 4.94, 43.91], [-4.37, 6.82, 42.38], [-3.83, 4.93, 40.86], [-2.48, 6.34, 37.86], [-4.39, 6.8, 36.34], [-2.48, 6.34, 34.81], [-10.37, 3.05, 43.91], [-0.28, 11.07, 42.38], [-10.38, 3.04, 40.86], [-9.03, 4.42, 37.88], [-0.3, 11.05, 36.34], [-9.01, 4.41, 34.84], [-0.55, 5.88, 43.91], [-1.1, 7.77, 42.38], [-0.56, 5.88, 40.86], [-9.84, 1.12, 37.87], [-1.1, 7.73, 36.33], [-9.81, 1.12, 34.81], [-1.37, 2.57, 43.91], [-1.92, 4.46, 42.38], [-1.38, 2.57, 40.86], [-0.02, 3.97, 37.87], [-1.92, 4.44, 36.34], [-0.02, 3.97, 34.79], [-7.1, 3.99, 43.91], [-7.65, 5.88, 42.38], [-7.1, 3.99, 40.86], [-5.75, 5.39, 37.89], [-7.67, 5.86, 36.36], [-5.77, 5.39, 34.84], [-7.92, 0.68, 43.91], [-8.46, 2.57, 42.38], [-7.92, 0.68, 40.86], [-6.55, 2.07, 37.89], [-8.47, 2.53, 36.36], [-6.54, 2.08, 34.84], [-8.74, -2.62, 43.91], [-9.28, -0.74, 42.38], [-8.74, -2.62, 40.86], [-7.37, -1.23, 37.86], [-9.3, -0.78, 36.34], [-7.37, -1.23, 34.8], [-9.55, 6.35, 43.91], [-10.1, -4.04, 42.38], [-9.56, 6.35, 40.86], [-8.21, -4.53, 37.87], [-10.12, -4.05, 36.34], [-8.22, -4.55, 34.81], [-4.64, 1.63, 43.91], [-5.19, 3.52, 42.38], [-4.65, 1.63, 40.86], [-3.28, 3.03, 37.88], [-5.2, 3.5, 36.37], [-3.29, 3.05, 34.82], [-5.46, -1.68, 43.91], [-6.01, 0.21, 42.38], [-5.47, -1.68, 40.86], [-4.09, -0.29, 37.85], [-6.02, 0.18, 36.34], [-4.09, -0.27, 34.8], [-2.19, -0.73, 43.91], [-2.74, 1.15, 42.38], [-2.19, -0.73, 40.86], [-0.84, 0.65, 37.86], [-2.75, 1.15, 36.34], [-0.84, 0.66, 34.8]], "largest_force_eV_per_A": 0.055}, "run_times": ["structure search with the learned potential PET-MAD and D3 (222 atoms): 235 s on 16 vCPUs (AMD EPYC).", "r²SCAN+rVV10 potentials and edges of a bulk crystal in our DFT code (6 atoms): 4 s on 16 vCPUs (AMD EPYC).", "HSE06 band edges of a bulk crystal in our DFT code (6 atoms): 31 s on 16 vCPUs (Intel Xeon).", "r²SCAN+rVV10 relaxation of a slab in our DFT code, 3 runs (78 to 222 atoms): 62 to 972 s each on 16 vCPUs (AMD EPYC, Intel Xeon).", "r²SCAN+rVV10 single point of a slab in our DFT code, 2 runs (144 to 222 atoms): 141 to 650 s each on 60 vCPUs (AMD EPYC, Intel Xeon).", "r²SCAN+rVV10 single point of a slab in our DFT code (78 atoms): 95 s on 16 vCPUs (AMD EPYC)."]}